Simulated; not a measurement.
{"material": "I4₁md NbAs(103) on R-3m SrCN₂(01-12)", "family": "metals on semiconductors and insulators", "design": {"substrate": "SrCN2", "film": "NbAs", "fit": 1}, "method": "One abrupt interface between two stoichiometric slabs in vacuum, at 0 K, with the film strained to the substrate. Indices are on the axes of each space group's standard setting. Each crystal was relaxed beforehand in r²SCAN+rVV10 in VASP. The learned potential PET-MAD ranked its faces and endings, and with D3 chose the arrangement, and but for magnetic metals and some other magnets set the film's thinning and inner displacements and each slab's far face, which DFT holds as they are. r²SCAN+rVV10 in our DFT code (PAW, 480 eV, dipole correction) relaxed up to 6 Å on each side of the interface, and the same atoms of each slab alone, for up to three pairs of endings. The values are those of the pair with the highest work of separation less the cost of its two cuts, which is the potential's less what the bare slabs gain in DFT. Band edges are those of the unstrained bulk crystals in HSE06, plus any spin–orbit shift from r²SCAN in VASP, lined up by the atoms' potentials in each slab's middle, and followed to the interface along any field there.", "check_against_measurements": {"summary": "The barriers were compared with published measurements on 249 pairs, whatever face was measured and with a pair's two barriers related by its measured gap, and were 0.45 eV off for electrons and 0.53 for holes (root mean square), with the largest misses on wide gaps. Their differences between two substrates under one metal beat predicting none, though for electrons only narrowly without the gaps of over 5 eV, but those between two metals on one substrate didn't: they were 0.44 eV off against 0.38, though 70% of those measured at 0.2 eV or more had the right sign. The works were compared with those of 62 pairs, mostly from liquid drops on ceramics or glass and then raised by 28% (the median by which the solid metals' calculated surface energies exceed their liquids' measured surface tensions), and were 0.76 J/m² too high on average, most of all on nitrides, SiC and diamond, and their differences were worse than predicting none (1.04 against 0.54 J/m²). The dipole is unchecked. Where two metals' barriers were calculated to differ by 0.65 eV or more, the measured difference was typically a third of that, so a ranking of metals is the calculation's, and may not hold in real contacts. The 25 electron barriers that were calculated at 0.6 eV or less, with 1.5 eV or more for holes, were 0.5 eV too low on average. About a fifth of the library was added after this comparison: most of its magnets, ordered alloys and semimetals, every crystal of over 24 atoms, and those with Pr, Nd or a noble gas. Eleven electron barriers with those metals, seven of them Cr's, were then 0.77 eV off, or 0.43 without Cr on BN, which was 2.2 eV too low. Three more were stopped unfinished.", "properties": {"electron barrier": {"bar": "missed, with an error in a change of substrate of 0.63 eV, against a bar of 0.40 and 1.31 for predicting no change", "least_change_taken_as_resolved": "0.65 eV"}, "hole barrier": {"bar": "missed, with an error in a change of substrate of 0.80 eV, against a bar of 0.40 and 1.71 for predicting no change", "least_change_taken_as_resolved": "0.8 eV"}}, "failed": {"a barrier's change between two metals on one substrate": "an error of 0.44 eV, against a bar of 0.40 and 0.38 for predicting no change", "work of separation": "an error in a change of 1.04 J/m², against a bar of 0.45 and 0.54 for predicting no change"}}, "known_limit": "Against measurements of liquid metals on crystals with a gap, this method's works of separation did worse than predicting no change. They are those of ideal, clean faces, and can be many times the measured ones, above all on diamond, SiC and nitrides. Our DFT code often warns that a k-mesh, which is shifted off Γ, lacks the crystal's symmetry. For 107 bulk crystals with that warning, the HSE06 gaps were within 0.1 eV of VASP's. Its effect on the slabs is untested.", "warnings": ["Nothing tests how far the two crystals would react in time, or whether this interface could be grown. Other faces, endings or oxygen contents can give very different values."], "caution": "Some of these results are doubtful; see the notes after them.", "substrate": {"formula": "SrCN2", "space_group": "R-3m", "lattice_lengths_A": [3.952, 3.952, 15.122], "face": "(01-12)", "cells_in_the_ending": 1, "outer_planes_before_relaxing": "N, SrC at 0.5 Å, N at 1.0 Å", "on_the_relaxed_bare_face": "each element's outermost atom lies at a depth of 0.0 Å for N, 0.4 Å for C and 0.4 Å for Sr", "hse06_gap_eV": 4.41, "r2scan_rvv10_gap_without_spin_orbit_coupling_eV": 3.46, "spin_orbit_coupling_included": true, "bare_ionisation_energy_eV": 5.08, "bare_electron_affinity_eV": 0.68}, "film": {"formula": "NbAs", "space_group": "I4_1md", "lattice_lengths_A": [3.454, 3.454, 11.718], "face": "(103)", "cells_in_the_ending": 1, "outer_planes_before_relaxing": "As, NbAs at 0.7 Å, Nb at 1.3 Å, As at 2.6 Å", "on_the_relaxed_bare_face": "each element's outermost atom lies at a depth of 0.0 Å for As and 0.9 Å for Nb", "note": "The lattice lengths are the unstrained crystal's, and the bare levels the strained film's.", "bare_work_function_eV": 4.9}, "fit": "5 cells of NbAs(103) on 6 of SrCN₂(01-12), with [3-1-1] along [2-1-10], in 131.2 Å² and 244 atoms; the film is strained by −0.6% and −2.3% in the plane and +1.2% along its normal", "values": {"electron_barrier_eV": 2.2, "hole_barrier_eV": 2.21, "work_of_separation_J_per_m2": 0.62, "shortest_distance_across_A": 2.11, "interface_dipole_eV": 2.02}, "standard_errors": {}, "definitions": {"electron_barrier_eV": "The substrate's conduction edge less the Fermi level.", "hole_barrier_eV": "The Fermi level less the substrate's valence edge.", "work_of_separation_J_per_m2": "The energy to part the interface into two relaxed slabs, with the film still strained.", "shortest_distance_across_A": "The shortest distance between an atom of the substrate and one of the film.", "interface_dipole_eV": "How far joining raises the film's levels against the substrate's, from where a common vacuum level puts them."}, "search": ["the learned potential PET-MAD, with D3's dispersion, relaxed 32 placings, and has a work of separation of 0.81 J/m² for this one", "SrCN₂ ends, before relaxing and in one cell of its face, in N, SrC at 0.5 Å, N at 1.0 Å", "NbAs ends, before relaxing and in one cell of its face, in As, NbAs at 0.7 Å, Nb at 1.3 Å, As at 2.6 Å"], "other_endings": [], "bonding": "shortest distance across 2.11 Å (Nb–N, the film's atom first); contacts within 1.17 times their covalent radii and 0.7 Å of both atoms' shortest: Nb–N 3.0 per nm² at 2.11–2.49 Å, Nb–C 0.8 per nm² at 2.81 Å, As–Sr 6.1 per nm² at 2.96–3.43 Å, Nb–Sr 0.8 per nm² at 3.61 Å", "structure": {"cell_A": [[-7.904, 0.0, 0.0], [-3.952, -16.599, 0.0], [0.0, 0.0, 43.2]], "symbols": "N Sr C N N Sr C N N Sr C N N Sr C N N Sr C N N Sr C N N Sr C N N Sr C N N Sr C N N Sr C N N Sr C N N Sr C N N Sr C N N Sr C N N Sr C N N Sr C N N Sr C N N Sr C N N Sr C N N Sr C N N Sr C N N Sr C N N Sr C N N Sr C N N Sr C N N Sr C N N Sr C N N Sr C N N Sr C N N Sr C N N Sr C N N Sr C N N Sr C N N Sr C N N Sr C N N Sr C N Nb Nb As As Nb Nb As As Nb Nb As As Nb Nb As As Nb Nb As As Nb Nb As As Nb Nb As As Nb Nb As As Nb Nb As As Nb Nb As As Nb Nb As As Nb Nb As As Nb Nb As As Nb Nb As As Nb Nb As As Nb Nb As As Nb Nb As As Nb Nb As As Nb Nb As As Nb Nb As As Nb Nb As As Nb Nb As As Nb Nb As As Nb Nb As As Nb Nb As As", "substrate_atoms": 144, "positions_from_the_learned_potential_A": [[-3.95, -8.76, 6.56], [-5.93, -7.22, 6.96], [-7.9, -9.93, 6.92], [-7.9, -11.11, 7.3], [-5.93, -7.31, 9.52], [-7.9, -5.67, 9.96], [-5.93, -8.44, 10.0], [-5.93, -9.57, 10.48], [-3.95, -5.88, 12.59], [-5.93, -9.77, 13.1], [-7.9, -7.0, 13.1], [-7.9, -8.12, 13.61], [-5.93, -10.0, 15.71], [-7.9, -8.36, 16.22], [-5.93, -5.59, 16.22], [-5.93, -6.71, 16.73], [-3.86, -8.45, 18.87], [-5.88, -6.92, 19.22], [-7.9, -9.67, 19.43], [-7.94, -10.79, 19.95], [-5.91, -6.97, 23.25], [-8.32, -10.94, 22.55], [-6.18, -8.17, 23.31], [-6.42, -9.38, 23.36], [-3.95, -3.23, 6.56], [-5.93, -1.69, 6.96], [-7.9, -4.4, 6.92], [-7.9, -5.58, 7.3], [-5.93, -1.78, 9.52], [-7.9, -0.14, 9.96], [-5.93, -2.91, 10.0], [-5.93, -4.04, 10.48], [-3.95, -0.35, 12.59], [-5.93, -4.23, 13.1], [-7.9, -1.47, 13.1], [-7.9, -2.59, 13.61], [-5.93, -4.47, 15.71], [-7.9, -2.82, 16.22], [-5.93, -0.06, 16.22], [-5.93, -1.18, 16.73], [-3.98, -3.0, 18.86], [-5.93, -1.32, 19.34], [-7.75, -4.13, 19.5], [-7.61, -5.22, 20.08], [-5.81, -1.54, 22.08], [-7.93, -5.16, 22.71], [-5.54, -2.49, 22.78], [-5.29, -3.49, 23.47], [-7.9, -8.76, 6.56], [-1.97, -7.22, 6.96], [-3.95, -9.93, 6.92], [-3.95, -11.11, 7.3], [-1.98, -7.31, 9.52], [-3.95, -5.67, 9.96], [-9.88, -8.44, 10.0], [-9.88, -9.57, 10.48], [-7.9, -5.88, 12.59], [-9.88, -9.77, 13.1], [-3.95, -7.0, 13.1], [-3.95, -8.12, 13.61], [-9.88, -10.0, 15.71], [-3.95, -8.36, 16.22], [-1.98, -5.59, 16.22], [-1.98, -6.71, 16.73], [-7.85, -8.56, 18.91], [-1.85, -6.83, 19.36], [-3.98, -9.6, 19.3], [-4.11, -10.74, 19.73], [-1.81, -6.8, 22.0], [-4.18, -10.74, 22.32], [-1.99, -8.01, 22.16], [-10.08, -9.21, 22.27], [-7.9, -3.23, 6.56], [-1.97, -1.69, 6.96], [-3.95, -4.4, 6.92], [-3.95, -5.58, 7.3], [-1.98, -1.78, 9.52], [-3.95, -0.14, 9.96], [-1.98, -2.91, 10.0], [-1.98, -4.04, 10.48], [-7.9, -0.35, 12.59], [-1.98, -4.23, 13.1], [-3.95, -1.47, 13.1], [-3.95, -2.59, 13.61], [-1.98, -4.47, 15.71], [-3.95, -2.82, 16.22], [-1.98, -0.06, 16.22], [-1.98, -1.18, 16.73], [-7.89, -3.06, 18.91], [-1.99, -1.34, 19.34], [-3.97, -4.14, 19.29], [-3.97, -5.3, 19.72], [-2.12, -1.17, 21.95], [-3.81, -5.25, 22.24], [-2.02, -2.39, 22.09], [-1.91, -3.6, 22.18], [-3.95, -14.3, 6.56], [-5.93, -12.76, 6.96], [-7.9, -15.46, 6.92], [-3.95, -0.04, 7.3], [-5.93, -12.84, 9.52], [-7.9, -11.2, 9.96], [-5.93, -13.97, 10.0], [-5.93, -15.1, 10.48], [-3.95, -11.41, 12.59], [-5.93, -15.3, 13.1], [-7.9, -12.53, 13.1], [-7.9, -13.66, 13.61], [-5.93, -15.53, 15.71], [-7.9, -13.89, 16.22], [-5.93, -11.12, 16.22], [-5.93, -12.25, 16.73], [-3.99, -14.11, 18.85], [-5.99, -12.44, 19.27], [-7.97, -15.16, 19.32], [-7.92, -16.28, 19.83], [-5.86, -12.74, 21.79], [-7.97, -16.08, 22.41], [-6.57, -13.16, 22.66], [-7.38, -13.5, 23.54], [-7.9, -14.3, 6.56], [-9.88, -12.76, 6.96], [-3.95, -15.46, 6.92], [-7.9, -0.04, 7.3], [-9.88, -12.84, 9.52], [-3.95, -11.2, 9.96], [-9.88, -13.97, 10.0], [-9.88, -15.1, 10.48], [-7.9, -11.41, 12.59], [-9.88, -15.3, 13.1], [-3.95, -12.53, 13.1], [-3.95, -13.66, 13.61], [-9.88, -15.53, 15.71], [-3.95, -13.89, 16.22], [-9.88, -11.12, 16.22], [-9.88, -12.25, 16.73], [-8.0, -14.03, 18.84], [-9.98, -12.39, 19.34], [-3.97, -15.22, 19.37], [-3.96, -16.34, 19.89], [-10.24, -12.4, 21.95], [-11.8, -16.57, 22.51], [-10.2, -13.61, 22.16], [-10.12, -14.81, 22.32], [-4.74, -12.21, 36.33], [-8.08, -11.44, 35.98], [-10.41, -10.99, 36.64], [-5.95, -10.18, 35.47], [-10.63, -12.67, 34.43], [-5.84, -11.96, 33.54], [-8.42, -11.41, 33.52], [-3.61, -10.72, 32.89], [-8.35, -13.17, 31.61], [-3.62, -12.45, 30.93], [-6.16, -11.92, 30.94], [-9.33, -11.2, 30.25], [-5.35, -10.36, 29.0], [-9.32, -12.92, 28.28], [-3.95, -12.44, 28.34], [-7.09, -11.7, 27.54], [-3.11, -10.87, 26.45], [-6.25, -10.02, 25.63], [-9.67, -12.94, 25.68], [-4.94, -12.17, 25.08], [-5.53, -15.53, 36.33], [-8.87, -14.76, 35.98], [-11.2, -14.31, 36.64], [-6.74, -13.5, 35.47], [-11.42, -15.99, 34.43], [-6.63, -15.28, 33.54], [-9.21, -14.73, 33.52], [-4.4, -14.04, 32.89], [-9.14, -16.49, 31.61], [-4.41, -15.77, 30.93], [-6.95, -15.24, 30.94], [-10.12, -14.52, 30.25], [-6.13, -13.65, 29.02], [-10.12, -16.27, 28.28], [-4.74, -15.73, 28.35], [-7.92, -14.96, 27.71], [-3.93, -14.2, 26.39], [-7.15, -13.52, 25.62], [-10.33, -16.25, 25.63], [-5.71, -15.6, 24.94], [-2.37, -2.25, 36.33], [-5.7, -1.48, 35.98], [-8.04, -1.03, 36.64], [-3.58, -0.22, 35.47], [-8.26, -2.71, 34.43], [-3.46, -2.0, 33.54], [-6.05, -1.46, 33.52], [-1.23, -0.76, 32.89], [-5.98, -3.22, 31.61], [-1.25, -2.5, 30.93], [-3.78, -1.96, 30.94], [-6.96, -1.24, 30.25], [-2.99, -0.39, 29.0], [-6.97, -3.01, 28.28], [-1.58, -2.45, 28.36], [-4.78, -1.8, 27.67], [-0.73, -0.89, 26.44], [-3.88, -0.16, 25.97], [-7.31, -2.96, 25.69], [-2.61, -2.18, 25.15], [-3.16, -5.57, 36.33], [-6.5, -4.8, 35.98], [-8.83, -4.35, 36.64], [-4.37, -3.54, 35.47], [-9.05, -6.03, 34.43], [-4.26, -5.32, 33.54], [-6.84, -4.78, 33.52], [-2.02, -4.08, 32.89], [-6.77, -6.54, 31.61], [-2.04, -5.81, 30.93], [-4.58, -5.28, 30.94], [-7.75, -4.56, 30.25], [-3.77, -3.73, 29.03], [-7.72, -6.31, 28.29], [-2.35, -5.77, 28.38], [-5.52, -5.07, 27.58], [-1.55, -4.2, 26.45], [-4.77, -3.5, 25.59], [-8.04, -6.29, 25.71], [-3.3, -5.57, 25.13], [-3.95, -8.89, 36.33], [-7.29, -8.12, 35.98], [-9.62, -7.67, 36.64], [-5.16, -6.86, 35.47], [-9.84, -9.35, 34.43], [-5.05, -8.64, 33.54], [-7.63, -8.1, 33.52], [-2.82, -7.4, 32.89], [-7.56, -9.86, 31.61], [-2.83, -9.13, 30.93], [-5.37, -8.6, 30.94], [-8.54, -7.88, 30.25], [-4.55, -7.03, 29.01], [-8.51, -9.63, 28.28], [-3.14, -9.11, 28.37], [-6.29, -8.37, 27.61], [-2.29, -7.53, 26.49], [-5.49, -6.84, 25.66], [-8.82, -9.61, 25.68], [-3.97, -8.86, 25.11]], "relaxed_positions_A": [[-3.95, -8.76, 6.56], [-5.93, -7.22, 6.96], [-7.9, -9.93, 6.92], [-7.9, -11.11, 7.3], [-5.93, -7.31, 9.52], [-7.9, -5.67, 9.96], [-5.93, -8.44, 10.0], [-5.93, -9.57, 10.48], [-3.95, -5.88, 12.59], [-5.93, -9.77, 13.1], [-7.9, -7.0, 13.1], [-7.9, -8.12, 13.61], [-5.93, -10.0, 15.71], [-7.9, -8.36, 16.22], [-5.93, -5.59, 16.22], [-5.93, -6.71, 16.73], [-3.84, -8.47, 18.85], [-5.88, -6.95, 19.25], [-7.89, -9.7, 19.38], [-7.94, -10.81, 19.9], [-5.88, -6.99, 23.2], [-8.31, -10.95, 22.55], [-6.17, -8.19, 23.28], [-6.41, -9.41, 23.33], [-3.95, -3.23, 6.56], [-5.93, -1.69, 6.96], [-7.9, -4.4, 6.92], [-7.9, -5.58, 7.3], [-5.93, -1.78, 9.52], [-7.9, -0.14, 9.96], [-5.93, -2.91, 10.0], [-5.93, -4.04, 10.48], [-3.95, -0.35, 12.59], [-5.93, -4.23, 13.1], [-7.9, -1.47, 13.1], [-7.9, -2.59, 13.61], [-5.93, -4.47, 15.71], [-7.9, -2.82, 16.22], [-5.93, -0.06, 16.22], [-5.93, -1.18, 16.73], [-3.99, -3.03, 18.83], [-5.93, -1.35, 19.36], [-7.73, -4.16, 19.45], [-7.59, -5.24, 20.03], [-5.82, -1.56, 22.03], [-7.86, -5.17, 22.7], [-5.54, -2.52, 22.73], [-5.27, -3.51, 23.43], [-7.9, -8.76, 6.56], [-1.97, -7.22, 6.96], [-3.95, -9.93, 6.92], [-3.95, -11.11, 7.3], [-1.98, -7.31, 9.52], [-3.95, -5.67, 9.96], [-9.88, -8.44, 10.0], [-9.88, -9.57, 10.48], [-7.9, -5.88, 12.59], [-9.88, -9.77, 13.1], [-3.95, -7.0, 13.1], [-3.95, -8.12, 13.61], [-9.88, -10.0, 15.71], [-3.95, -8.36, 16.22], [-1.98, -5.59, 16.22], [-1.98, -6.71, 16.73], [-7.84, -8.58, 18.86], [-1.84, -6.84, 19.37], [-3.98, -9.62, 19.26], [-4.12, -10.76, 19.68], [-1.76, -6.81, 22.0], [-4.18, -10.75, 22.31], [-1.96, -8.03, 22.09], [-10.07, -9.23, 22.11], [-7.9, -3.23, 6.56], [-1.97, -1.69, 6.96], [-3.95, -4.4, 6.92], [-3.95, -5.58, 7.3], [-1.98, -1.78, 9.52], [-3.95, -0.14, 9.96], [-1.98, -2.91, 10.0], [-1.98, -4.04, 10.48], [-7.9, -0.35, 12.59], [-1.98, -4.23, 13.1], [-3.95, -1.47, 13.1], [-3.95, -2.59, 13.61], [-1.98, -4.47, 15.71], [-3.95, -2.82, 16.22], [-1.98, -0.06, 16.22], [-1.98, -1.18, 16.73], [-7.88, -3.08, 18.87], [-1.99, -1.39, 19.34], [-3.98, -4.18, 19.27], [-3.97, -5.33, 19.72], [-2.12, -1.2, 21.92], [-3.77, -5.28, 22.27], [-1.99, -2.42, 22.03], [-1.85, -3.64, 22.06], [-3.95, -14.3, 6.56], [-5.93, -12.76, 6.96], [-7.9, -15.46, 6.92], [-3.95, -0.04, 7.3], [-5.93, -12.84, 9.52], [-7.9, -11.2, 9.96], [-5.93, -13.97, 10.0], [-5.93, -15.1, 10.48], [-3.95, -11.41, 12.59], [-5.93, -15.3, 13.1], [-7.9, -12.53, 13.1], [-7.9, -13.66, 13.61], [-5.93, -15.53, 15.71], [-7.9, -13.89, 16.22], [-5.93, -11.12, 16.22], [-5.93, -12.25, 16.73], [-3.99, -14.14, 18.82], [-5.99, -12.47, 19.28], [-7.96, -15.18, 19.29], [-7.91, -16.31, 19.78], [-5.88, -12.72, 21.77], [-7.97, -16.12, 22.39], [-6.59, -13.16, 22.64], [-7.41, -13.5, 23.51], [-7.9, -14.3, 6.56], [-9.88, -12.76, 6.96], [-3.95, -15.46, 6.92], [-7.9, -0.04, 7.3], [-9.88, -12.84, 9.52], [-3.95, -11.2, 9.96], [-9.88, -13.97, 10.0], [-9.88, -15.1, 10.48], [-7.9, -11.41, 12.59], [-9.88, -15.3, 13.1], [-3.95, -12.53, 13.1], [-3.95, -13.66, 13.61], [-9.88, -15.53, 15.71], [-3.95, -13.89, 16.22], [-9.88, -11.12, 16.22], [-9.88, -12.25, 16.73], [-8.01, -14.05, 18.81], [-9.99, -12.41, 19.35], [-3.99, -15.26, 19.34], [-3.98, -16.38, 19.86], [-10.24, -12.42, 21.93], [-11.79, -16.61, 22.54], [-10.19, -13.64, 22.08], [-10.12, -14.85, 22.17], [-4.71, -12.22, 36.33], [-8.04, -11.45, 35.98], [-10.38, -11.0, 36.64], [-5.92, -10.19, 35.48], [-10.59, -12.68, 34.44], [-5.8, -11.97, 33.54], [-8.39, -11.42, 33.53], [-3.57, -10.72, 32.9], [-8.31, -13.18, 31.62], [-3.59, -12.46, 30.93], [-6.12, -11.93, 30.95], [-9.3, -11.21, 30.26], [-5.33, -10.37, 28.99], [-9.3, -12.92, 28.3], [-3.93, -12.45, 28.33], [-7.09, -11.7, 27.54], [-3.14, -10.88, 26.43], [-6.27, -9.99, 25.6], [-9.7, -12.96, 25.68], [-5.0, -12.16, 25.08], [-5.5, -15.54, 36.33], [-8.83, -14.77, 35.98], [-11.17, -14.32, 36.64], [-6.71, -13.51, 35.48], [-11.38, -16.0, 34.44], [-6.59, -15.29, 33.54], [-9.18, -14.74, 33.53], [-4.36, -14.04, 32.9], [-9.1, -16.5, 31.62], [-4.38, -15.78, 30.93], [-6.91, -15.25, 30.95], [-10.09, -14.53, 30.26], [-6.13, -13.65, 29.0], [-10.1, -16.27, 28.28], [-4.72, -15.73, 28.34], [-7.91, -14.98, 27.69], [-3.98, -14.19, 26.36], [-7.2, -13.5, 25.61], [-10.38, -16.25, 25.62], [-5.78, -15.59, 24.98], [-2.34, -2.26, 36.33], [-5.67, -1.49, 35.98], [-8.01, -1.04, 36.64], [-3.55, -0.23, 35.48], [-8.22, -2.72, 34.44], [-3.43, -2.01, 33.54], [-6.01, -1.46, 33.53], [-1.2, -0.76, 32.9], [-5.94, -3.22, 31.62], [-1.22, -2.5, 30.93], [-3.75, -1.97, 30.95], [-6.93, -1.25, 30.26], [-2.97, -0.4, 29.0], [-6.95, -3.02, 28.3], [-1.57, -2.47, 28.35], [-4.77, -1.79, 27.69], [-0.76, -0.89, 26.43], [-3.9, -0.19, 25.94], [-7.34, -2.94, 25.68], [-2.63, -2.17, 25.07], [-3.13, -5.58, 36.33], [-6.46, -4.81, 35.98], [-8.8, -4.36, 36.64], [-4.34, -3.55, 35.48], [-9.01, -6.04, 34.44], [-4.22, -5.33, 33.54], [-6.8, -4.78, 33.53], [-1.99, -4.08, 32.9], [-6.73, -6.54, 31.62], [-2.01, -5.82, 30.93], [-4.54, -5.29, 30.95], [-7.72, -4.57, 30.26], [-3.76, -3.73, 29.02], [-7.7, -6.32, 28.29], [-2.33, -5.78, 28.36], [-5.52, -5.06, 27.58], [-1.59, -4.19, 26.41], [-4.82, -3.43, 25.59], [-8.05, -6.28, 25.7], [-3.4, -5.54, 25.2], [-3.92, -8.9, 36.33], [-7.25, -8.13, 35.98], [-9.59, -7.68, 36.64], [-5.13, -6.87, 35.48], [-9.8, -9.36, 34.44], [-5.01, -8.65, 33.54], [-7.6, -8.1, 33.53], [-2.78, -7.4, 32.9], [-7.52, -9.86, 31.62], [-2.8, -9.14, 30.93], [-5.33, -8.61, 30.95], [-8.51, -7.89, 30.26], [-4.53, -7.03, 28.99], [-8.49, -9.64, 28.28], [-3.12, -9.12, 28.35], [-6.28, -8.39, 27.63], [-2.3, -7.53, 26.44], [-5.53, -6.88, 25.67], [-8.84, -9.62, 25.67], [-3.97, -8.87, 25.06]], "largest_force_eV_per_A": 0.073}, "notes_on_the_results": {"warnings": ["The joined cell has rearranged, moving an atom of N in SrCN₂ by 2.1 Å, and another search could end elsewhere."]}, "run_times": ["structure search with the learned potential PET-MAD and D3 (244 atoms): 543 s on 16 vCPUs (Intel Xeon).", "r²SCAN+rVV10 potentials and edges of a bulk crystal in our DFT code (4 atoms): 8 s on 16 vCPUs (AMD EPYC).", "HSE06 band edges of a bulk crystal in our DFT code (4 atoms): 6 s on 16 vCPUs (AMD EPYC).", "r²SCAN+rVV10 relaxation of a slab in our DFT code, 3 runs (100 to 244 atoms): 179 to 1,635 s each on 16 vCPUs (Intel Xeon).", "r²SCAN+rVV10 single point of a slab in our DFT code, 3 runs (100 to 244 atoms): 172 to 590 s each on 16 vCPUs (Intel Xeon)."]}